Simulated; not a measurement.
{"material": "amorphous Si₆₇Sr₁₆Ta₁₀Ti₇ oxynitride with 23% N", "family": "silicate, aluminate and oxynitride glasses", "design": {"Al": 0, "Mg": 0, "Sr": 16, "La": 0, "Y": 0, "Sc": 0, "Ta": 10, "Ti": 7, "nitrogen": 23}, "nominal_atomic_percent": {"Si": 24.86, "Sr": 5.94, "Ta": 3.71, "Ti": 2.6, "O": 48.43, "N": 14.47}, "method": "One small cell of this glass, which a learned potential quenched from the melt. r²SCAN in the DFT code relaxed the atoms without spin, in a cell whose volume the potential had set, and HSE06 was run on the result. A gap lies between a cell's highest filled and lowest empty levels at Γ, so tail and defect states count. The formation energy is from the elements' crystals and O₂ and N₂ molecules, with no correction. The quench is many orders of magnitude faster than any real melt's, and the glass has no hydrogen or pores, so a deposited film may be denser or lighter. This composition may crystallise, unmix or lose nitrogen when it is really melted.", "check_against_measurements": "None of these values has been checked against measurements.", "atoms_in_the_cell": {"N": 12, "O": 38, "Si": 21, "Sr": 5, "Ta": 2, "Ti": 2}, "shows_crystalline_order": false, "formation_energy_ev_per_atom": -2.504, "r2scan_gap_ev": 2.866, "hse06_gap_ev": 3.93, "relaxation": {"converged": true, "steps": 9, "energy_change_ev": -0.168, "largest_force_left_ev_per_angstrom": 0.058}, "structure_from_the_learned_potential": {"cubic_cell_side_angstrom": 10.435, "positions_angstrom": {"N": [[8.652, 7.422, 6.339], [0.678, 8.662, 2.331], [0.294, 2.025, 5.513], [7.591, 4.331, 6.524], [4.05, 0.255, 10.22], [0.733, 2.056, 8.298], [8.269, 8.392, 3.084], [10.169, 9.604, 5.011], [1.957, 0.067, 6.542], [9.314, 9.94, 7.718], [5.115, 2.396, 1.197], [0.844, 7.839, 6.923]], "O": [[6.475, 6.227, 10.072], [10.367, 4.461, 6.998], [7.029, 9.643, 6.269], [2.731, 8.106, 5.404], [8.145, 2.223, 4.851], [1.778, 0.53, 3.825], [8.034, 5.86, 4.007], [6.119, 6.92, 2.349], [9.829, 4.27, 4.377], [9.376, 1.828, 0.087], [6.982, 4.548, 1.474], [4.377, 4.548, 5.521], [3.149, 8.871, 8.268], [4.883, 8.159, 10.118], [2.507, 8.43, 0.431], [3.212, 5.781, 7.539], [4.473, 5.245, 1.206], [9.983, 2.219, 2.812], [1.962, 5.608, 5.21], [6.239, 10.154, 1.658], [3.977, 0.341, 2.531], [1.757, 4.692, 0.71], [5.72, 2.392, 5.954], [6.798, 9.925, 8.83], [7.594, 2.185, 2.069], [0.208, 7.122, 4.293], [7.769, 8.445, 0.388], [2.316, 3.413, 6.655], [0.596, 9.913, 10.165], [2.47, 2.435, 1.967], [6.258, 7.591, 4.893], [8.898, 0.01, 1.794], [5.836, 3.57, 3.561], [0.174, 7.19, 0.092], [6.296, 7.463, 7.647], [3.65, 2.276, 4.351], [3.667, 3.533, 9.36], [7.658, 1.625, 7.427]], "Si": [[0.701, 3.013, 6.878], [9.787, 8.71, 6.519], [0.946, 0.443, 5.263], [7.694, 9.359, 1.724], [9.01, 1.595, 1.669], [9.999, 8.606, 3.574], [9.651, 2.67, 4.369], [3.609, 9.13, 9.85], [2.954, 4.867, 6.268], [4.926, 0.682, 1.158], [7.04, 7.987, 6.287], [7.656, 10.427, 7.558], [7.189, 7.152, 3.605], [6.337, 3.157, 2.058], [7.345, 2.697, 6.201], [2.261, 8.924, 6.881], [0.837, 8.526, 0.673], [6.009, 5.811, 1.129], [1.387, 7.096, 5.439], [4.895, 3.182, 4.787], [2.923, 1.448, 3.151]], "Sr": [[3.476, 1.476, 8.023], [3.249, 8.48, 2.879], [10.171, 5.599, 2.2], [5.562, 5.131, 8.055], [1.17, 5.753, 8.926]], "Ta": [[3.36, 3.722, 0.723], [10.157, 0.758, 9.116]], "Ti": [[6.545, 8.136, 9.464], [8.882, 5.336, 5.744]]}}, "structure_relaxed_by_dft": {"cubic_cell_side_angstrom": 10.435, "positions_angstrom": {"N": [[8.657, 7.442, 6.301], [0.666, 8.647, 2.315], [0.324, 2.014, 5.488], [7.583, 4.324, 6.461], [4.044, 0.242, 10.228], [0.701, 2.044, 8.296], [8.274, 8.403, 3.078], [10.205, 9.604, 5.016], [2.001, 0.069, 6.53], [9.3, 9.968, 7.726], [5.097, 2.41, 1.217], [0.844, 7.853, 6.959]], "O": [[6.496, 6.218, 10.061], [10.358, 4.429, 6.975], [7.029, 9.655, 6.246], [2.731, 8.086, 5.435], [8.168, 2.168, 4.85], [1.828, 0.485, 3.822], [8.082, 5.874, 3.974], [6.169, 6.905, 2.328], [9.803, 4.24, 4.36], [9.35, 1.876, 0.09], [6.984, 4.518, 1.458], [4.356, 4.539, 5.518], [3.142, 8.888, 8.281], [4.887, 8.146, 10.097], [2.518, 8.397, 0.446], [3.242, 5.761, 7.557], [4.496, 5.254, 1.193], [9.993, 2.136, 2.814], [1.934, 5.603, 5.255], [6.246, 10.159, 1.624], [3.978, 0.343, 2.523], [1.747, 4.787, 0.836], [5.72, 2.389, 5.939], [6.781, 9.928, 8.811], [7.591, 2.161, 2.106], [0.219, 7.139, 4.304], [7.767, 8.442, 0.377], [2.324, 3.408, 6.698], [0.658, 9.939, 10.136], [2.424, 2.432, 1.968], [6.266, 7.565, 4.889], [8.914, 10.42, 1.71], [5.865, 3.582, 3.573], [0.159, 7.229, 0.049], [6.309, 7.479, 7.631], [3.648, 2.298, 4.316], [3.512, 3.526, 9.447], [7.637, 1.633, 7.421]], "Si": [[0.708, 2.994, 6.864], [9.786, 8.723, 6.547], [0.978, 0.43, 5.254], [7.692, 9.357, 1.707], [8.994, 1.581, 1.654], [10.002, 8.622, 3.581], [9.661, 2.639, 4.347], [3.605, 9.121, 9.863], [2.95, 4.86, 6.291], [4.929, 0.699, 1.15], [7.046, 8.002, 6.269], [7.639, 10.429, 7.541], [7.209, 7.149, 3.6], [6.337, 3.141, 2.064], [7.346, 2.672, 6.162], [2.262, 8.929, 6.9], [0.844, 8.539, 0.652], [6.038, 5.795, 1.114], [1.373, 7.103, 5.472], [4.896, 3.191, 4.777], [2.927, 1.451, 3.129]], "Sr": [[3.4, 1.467, 8.107], [3.178, 8.549, 2.95], [10.206, 5.669, 2.184], [5.577, 5.173, 8.038], [1.203, 5.713, 8.981]], "Ta": [[3.311, 3.768, 0.794], [10.136, 0.758, 9.134]], "Ti": [[6.545, 8.152, 9.464], [8.881, 5.319, 5.708]]}}, "run_times": ["a learned potential's quench at 7 K/ps in LAMMPS, 4 melts to a run, 4 runs (399 to 401 atoms): 3,004 to 3,217 s each on 4 vCPUs (Intel Xeon).", "a learned potential's quench of 6 small cells in LAMMPS (78 atoms): 333 s on 4 vCPUs (AMD EPYC).", "r²SCAN relaxation, 6 runs (76 to 80 atoms): 40 to 167 s each on 16 vCPUs (Intel Xeon).", "r²SCAN single point, 6 runs (76 to 80 atoms): 9 to 14 s each on 16 vCPUs (Intel Xeon).", "HSE06 single point, 6 runs (76 to 80 atoms): 20 to 31 s each on 16 vCPUs (Intel Xeon)."]}